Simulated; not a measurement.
{"formula": "Y4InGe3", "space_group": "Pmm2", "property": "orbital make-up of the electronic states", "method": {"name": "r²SCAN, with Löwdin's projections of the states", "program": "our DFT code", "known_error": "In our tests on 61 crystals, our DFT code and VASP agreed within 0.05 eV on a centre and 1 point on a share nine times in ten, but another choice of orbitals often changes a share by 10 to 60% of itself, and typically moves a centre by 0.1 eV, or by 0.3 for an early metal's d and 0.7 for a metal's p."}, "notes": ["Our DFT code projects the states on free atoms' orbitals, made orthogonal by Löwdin's method, and our own script averages over energy, so counts and shares are approximate.", "A shell's centre is the mean energy of the middle 80% of its filled states, over all its element's atoms, and its marks are the means around their 10% and 90% points. Its count includes its share of the bonds, so a formally empty shell has one too.", "Energies are from the Fermi level, and states are counted down to −17 eV. A shell may have gaps between its marks, so its centre is a mean and needn't be a level. Weight in a distant band can pull a mark far out, and the centre too.", "Densities of states are of both spins, and are converged to about 5%, except beside narrow peaks and in dips. Those at the Fermi level are averaged over about 0.1 eV, so beside a steep edge they take in its tail.", "The rest of the states lies in shells that aren't named, such as most elements' outer s, or in no orbital, as between the atoms. Most metals' empty p shells aren't projected on, so their neighbours' counts and shares take in part of that weight.", "The d shell of Y is wide enough to take in part of the neighbours' states, so its weight in the filled states and at the Fermi level can be too high.", "These states are calculated without spin–orbit coupling, which would split In 5p."], "values": {"filled_shells": {"Y 4d": {"electrons_per_atom": 2.1, "centre_eV": -1.92, "lower_mark_eV": -6.7, "upper_mark_eV": -0.3}, "In 5s": {"electrons_per_atom": 1.1, "centre_eV": -5.81, "lower_mark_eV": -9.2, "upper_mark_eV": -2.8}, "In 5p": {"electrons_per_atom": 2.3, "centre_eV": -2.2, "lower_mark_eV": -6.8, "upper_mark_eV": -0.6}, "Ge 4s": {"electrons_per_atom": 1.3, "centre_eV": -8.69, "lower_mark_eV": -10.5, "upper_mark_eV": -5.5}, "Ge 4p": {"electrons_per_atom": 3.0, "centre_eV": -2.63, "lower_mark_eV": -5.4, "upper_mark_eV": -1.1}}, "states_at_the_fermi_level_per_eV_per_atom": 0.52, "mean_states_per_eV_per_atom_in_ranges_from_the_fermi_level": {"−1.5 to 0 eV": 0.51, "−0.3 to 0 eV": 0.54, "0 to 0.3 eV": 0.53, "0 to 1.5 eV": 0.49}, "shares_at_the_fermi_level_percent": {"Y 4d": 75, "Ge 4p": 13, "In 5p": 7, "the rest": 4}, "states_at_the_fermi_level_per_eV_per_atom_of_its_element": {"Y 4d": 0.79, "In 5s": 0.012, "In 5p": 0.3, "Ge 4s": 0.007, "Ge 4p": 0.18}}, "structure": {"cell": {"a": 4.038, "b": 4.359, "c": 10.944}, "sites": [["Y", "1a", 0, 0, 0], ["Y", "1b", 0, 0.5, 0.4874], ["Y", "1c", 0.5, 0, 0.2678], ["Y", "1d", 0.5, 0.5, 0.7773], ["In", "1a", 0, 0, 0.7108], ["Ge", "1b", 0, 0.5, 0.2167], ["Ge", "1c", 0.5, 0, 0.5398], ["Ge", "1d", 0.5, 0.5, 0.0501]], "relaxed_in": "r²SCAN", "starting_structure": "a guess, made by putting other elements into a structure that a learned potential had relaxed, and scaling its cell"}, "ground_state": {"method": "r²SCAN", "program": "our DFT code", "energy_above_hull_meV_per_atom": 45, "magnetic_order": "none"}, "notes_on_the_results": {"notes": ["Within 1.5 eV of the Fermi level the density of states, per eV and atom and averaged over about 0.1 eV, is highest (0.74) at −0.50 eV. Within 1.5 eV of the Fermi level it is lowest (0.35) at −0.85 eV."]}, "run_times": {"this_property": ["Our DFT code, r²SCAN single point with density of states (8 atoms, 288 k-points, 1,440-point k-mesh for the density of states): 68 s on 16 vCPUs (Intel Xeon)."]}}